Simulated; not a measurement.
{"formula": "Fr2NbSCl5", "space_group": "I4mm", "property": "orbital make-up of the electronic states", "method": {"name": "r²SCAN+rVV10, with Löwdin's projections of the states", "program": "our DFT code", "known_error": "In our tests on 61 crystals, our DFT code and VASP agreed within 0.05 eV on a centre and 1 point on a share nine times in ten, but another choice of orbitals often changes a share by 10 to 60% of itself, and typically moves a centre by 0.1 eV, or by 0.3 for an early metal's d and 0.7 for a metal's p."}, "notes": ["Our DFT code projects the states on free atoms' orbitals, made orthogonal by Löwdin's method, and our own script averages over energy, so counts and shares are approximate.", "A shell's centre is the mean energy of the middle 80% of its filled states, over all its element's atoms, and its marks are the means around their 10% and 90% points. Its count includes its share of the bonds, so a formally empty shell has one too.", "Energies are from the valence-band top, and states are counted down to −17 eV. A shell may have gaps between its marks, so its centre is a mean and needn't be a level. Weight in a distant band can pull a mark far out, and the centre too.", "The shares of the highest filled and the lowest empty state are means over any states that are degenerate with them. Those within 0.3 eV can differ, since a flatter band nearby can outweigh that state.", "The rest of the states lies in shells that aren't named, such as most elements' outer s, or in no orbital, as between the atoms. Most metals' empty p shells aren't projected on, so their neighbours' counts and shares take in part of that weight.", "The values leave out spin–orbit coupling.", "The remaining notes are on the crystal's structure and ground state.", "Nearly all the compounds of Fr from which the hull is built are copies of like elements' compounds, so a missing competing phase is likelier than usual.", "The gap of a halide in r²SCAN+rVV10 is typically 25 to 35% too narrow, by our tests."], "values": {"filled_shells": {"Nb 4d": {"electrons_per_atom": 3.6, "centre_eV": null, "lower_mark_eV": null, "upper_mark_eV": -1.0}, "S 3p": {"electrons_per_atom": 4.5, "centre_eV": -0.85, "lower_mark_eV": -2.7, "upper_mark_eV": -0.1}, "Cl 3p": {"electrons_per_atom": 5.5, "centre_eV": -1.75, "lower_mark_eV": -3.3, "upper_mark_eV": -0.4}}, "shares_within_0.3_eV_of_the_valence_band_top_percent": {"Cl 3p": 51, "S 3p": 40, "Nb 4d": 6, "the rest": 2}, "shares_within_0.3_eV_of_the_conduction_band_bottom_percent": {"Nb 4d": 73, "Cl 3p": 22, "the rest": 5}, "shares_of_the_highest_filled_state_percent": {"Cl 3p": 51, "S 3p": 40, "Nb 4d": 8, "the rest": 1}, "shares_of_the_lowest_empty_state_percent": {"Nb 4d": 75, "Cl 3p": 16, "the rest": 9}}, "structure": {"cell": {"a": 7.284, "c": 10.531}, "sites": [["Fr", "4b", 0, 0.5, 0], ["Nb", "2a", 0, 0, 0.2294], ["S", "2a", 0, 0, 0.021], ["Cl", "2a", 0, 0, 0.4767], ["Cl", "8c", 0.2339, 0.2339, 0.2525]], "relaxed_in": "r²SCAN+rVV10", "starting_structure": "a guess, made by putting other elements into another crystal's structure, with its cell estimated from like compounds, by learned potentials and a fit to DFT's volumes"}, "ground_state": {"method": "r²SCAN+rVV10", "program": "our DFT code", "energy_above_hull_meV_per_atom": 0, "magnetic_order": "none"}, "notes_on_the_results": {"notes": ["Part of Nb 4d lies far down, among the s bands, which pull its lower mark down to −10.1 eV, and can pull its centre too, which comes out at −3.11 eV, so neither is given as a value."]}, "run_times": {"this_property": ["Our DFT code, r²SCAN+rVV10 single point with density of states (9 atoms, 5×5×5 k-mesh, 11×11×11 k-mesh for the density of states): 46 s on 16 vCPUs (Intel Xeon)."]}}